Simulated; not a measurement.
{"reaction": "SiBr4 + BCl3 → SiBr3Cl + BBrCl2", "what": "Exchange of ligands in the gas: Br on Si changes places with Cl on the B of BCl3.", "about": "One reaction of two uncharged molecules in the gas. The first is a precursor for atomic layer or chemical vapour deposition, a fragment of one or the product of its earlier exchanges, and the other a co-reactant, etchant, by-product or radical that it may meet. Such reactions run where doses overlap, and are only analogues of those on a surface. The reaction was listed by rule, so the same pair may react faster in another way, and its molecules may never have been made. Each is taken as a monomer, though some, such as BH3 and many of Al's, dimerise. Formulas show which atoms are joined, and no multiple bonds.", "method": {"program": "PySCF 2.15.1, in Gaussian basis sets with density fitting. Elements beyond Kr have scalar-relativistic core potentials, and lighter ones no relativity.", "search": "The learned potential OrbMol-v2 searched each molecule's shapes, conformers and spins. It sought the path from random guesses with the bonds half made, and by drawing the free molecules together, and followed each saddle down on both sides. Isomers of one complex are taken to interconvert freely.", "structures": "The lowest few forms of each molecule and the lowest path's saddles were relaxed in ωB97X-D3(BJ), in def2-TZVP with def2-SVP on C and H. So were that path's intermediates, and the reactants' complex and the deepest one where the potential binds them by over 34 kJ/mol, in one whole spin. That functional also gave the harmonic vibrations (by finite differences), the dipoles, the Mayer bond orders and the Hirshfeld charges, whose free atoms are spherical, spin-restricted Hartree–Fock ones.", "energies": "Single points on those structures in def2-TZVPD, with no counterpoise correction. ωB97M-V is the main method, and each molecule has the spin that is lowest in it. Open shells are unrestricted, and so is a singlet saddle, pair's complex or molecule with a partly filled d shell, where ωB97X-D3(BJ) finds that lower. Those states were tested for stability only in that functional, from which the others start. The d⁰ molecules of Cr, Ru and Os were tested too, unless a doubt says otherwise, but are taken as open shells only where all four functionals prefer that by 8 kJ/mol or more, since exact exchange favours it. Other singlet molecules are restricted and untested. r²SCAN has no exact exchange, and usually puts barriers too low. Spin–orbit coupling is left out, but for the levels of free O, OH and halogen atoms, which are from separate first-order PBE0 runs in our DFT code.", "CCSD(T)": "On restricted Hartree–Fock orbitals with a frozen core, in def2-TZVPP, plus MP2's change on going to def2-QZVPP. It isn't extrapolated to a complete basis. Transition metals' outer s and p shells, and the d shells of Ga to Br and In to I, are correlated in these valence bases with no counterpoise correction, which overbinds their saddles and complexes (by up to 26 kJ/mol, or 39%, in a few tests in MP2).", "thermal_terms": "Ideal gases at 1 bar, of rigid rotors with unscaled harmonic vibrations, each in one conformer. The entropy of modes under about 100 cm⁻¹ is damped by Grimme's formula. All the methods share these terms.", "rates": "Transition-state theory from the free reactants over each saddle, with Eckart's tunnelling. That is in series with their meeting, as hard spheres 5 Å across, and with the products' parting, by detailed balance with such a meeting (or for a single product, with its falling apart at kT/h). They're forward rates, in the limit of high pressure, with any complex in a steady state. An error of 10 kJ/mol changes one eightfold at 300 °C. The shared entropies' error can be tenfold too, and isn't in the spread."}, "known_errors": ["Against measurements on small molecules, ωB97M-V missed three of our five marks. Its reaction enthalpies are off by 7 kJ/mol on average (8%) in 27 cases with no transition metal, which passed, and by 20 (24%) in 14 with one, which missed. Its 16 rates of abstraction are off threefold on average, which passed. Its 12 other rates are off twentyfold, and their changes between like cases by 106%, which missed. The worst are its only two of transition metals: Ti(NMe2)4 with NH3 is ten million times too slow, for no known reason, and Fe(CO)4 with H2, which changes spin, 20,000 times too fast. Its 20 activation energies are off by 7 kJ/mol (42%), which missed. In that order CCSD(T), which lacks that Ti case, is off by 6%, 16%, elevenfold, eightfold and 21%. Four more cases have no calculated rate. Nearly all the rates are of silanes and germanes, and none is of Mo, W, Ru, Rh or Ir, nor of an exchange between centres, a silylation, an addition to an oxo or a transfer of O.", "In 47 random cases with a rate, most of them small, a separate search from other random starts gave one over ten times higher in 1 (2%), by 300,000 times, and over ten times lower in 2.", "DFT refines only the potential's lowest saddle for a stage, unless that fails. "], "molecules": {"SiBr4": {"spin": "singlet", "reacting_bonds": ["Si–Br 2.18 Å, order 1.26"], "charges_e": ["Si +0.25"], "dipole_D": 0.01, "symmetry_number": 12}, "BCl3": {"spin": "singlet", "reacting_bonds": ["B–Cl 1.74 Å, order 1.33"], "charges_e": ["B +0.16"], "dipole_D": 0.0, "symmetry_number": 6}, "SiBr3Cl": {"spin": "singlet", "reacting_bonds": ["Si–Cl 2.02 Å, order 1.26"], "charges_e": ["Si +0.28"], "dipole_D": 0.1, "symmetry_number": 3}, "BBrCl2": {"spin": "singlet", "reacting_bonds": ["B–Br 1.90 Å, order 1.34"], "charges_e": ["B +0.14"], "dipole_D": 0.05, "symmetry_number": 2}}, "reaction_enthalpy_at_298_K_kJ_mol": {"ωB97M-V": 5.9, "PW6B95-D3(BJ)": 6.9, "PBE0-D3(BJ)": 6.8, "r²SCAN-D4": 5.3, "CCSD(T)": 4.3, "range": "2.6 kJ/mol, of values near zero", "signs": "agree"}, "of_which_zero_point_kJ_mol": -0.1, "reaction_entropy_at_298_K_J_mol_K": 22.3, "ωB97M-V_reaction_free_energy_at_1_bar_kJ_mol": {"100 °C": -2.6, "200 °C": -5.1, "300 °C": -7.6, "400 °C": -10.2}, "paths": [{"whole_spin": "singlet", "tries": 192, "path": "The lowest found. A lower one may exist.", "stages": [{"saddle_between": "the reactants' complex and the products' complex, by descents in DFT", "imaginary_mode_cm-1": "70i", "enthalpy_over_the_free_reactants_at_298_K_kJ_mol": {"ωB97M-V": 139.1, "PW6B95-D3(BJ)": 133.2, "PBE0-D3(BJ)": 127.0, "r²SCAN-D4": 138.1, "CCSD(T)": 142.9, "range": "15.9 kJ/mol, 12% of their mean size", "signs": "agree"}, "of_which_zero_point_kJ_mol": 1.0, "entropy_at_298_K_J_mol_K": -168.3, "parting": ["Si–Br 2.49 Å, order 0.69", "B–Cl 1.95 Å, order 0.82"], "forming": ["Si–Cl 2.32 Å, order 0.69", "B–Br 2.09 Å, order 0.85"], "charge_on_the_first_reactants_atoms_e": 0.1, "structure_Å": "Br 0.00 0.00 0.00; Si -0.74 -1.92 0.71; Br -2.96 -1.92 0.76; Br -0.50 -3.40 -0.94; Br -0.83 -1.38 3.14; Cl 1.52 -2.97 4.61; B 1.20 -1.85 3.27; Cl 2.20 -0.39 3.16; Cl 1.22 -2.81 1.57"}]}], "rates": {"°C": [100, 200, 300, 400], "log10_rate_constant_cm3_per_molecule_and_s": {"ωB97M-V": [-34.7, -30.5, -27.7, -25.7], "PW6B95-D3(BJ)": [-33.9, -29.8, -27.1, -25.2], "PBE0-D3(BJ)": [-33.0, -29.1, -26.6, -24.7], "r²SCAN-D4": [-34.6, -30.4, -27.6, -25.6], "CCSD(T)": [-35.3, -30.9, -28.0, -25.9], "range": [2.3, 1.8, 1.4, 1.2]}, "ωB97M-V_log10_chance_per_collision": [-25.1, -20.9, -18.1, -16.2], "ωB97M-V_limited_at_300_°C_by": "a saddle", "ωB97M-V_tunnelling_factor_at_the_highest_saddle": [1.0, 1.0, 1.0, 1.0]}, "run_times": ["search over shapes, conformers and spins, with the learned potential OrbMol-v2, 4 runs (4 to 5 atoms): 11 to 17 s each on 4 vCPUs (AMD EPYC).", "ωB97X-D3(BJ) relaxations and vibrations, and single points in four functionals, in PySCF, 3 runs (4 to 5 atoms): 57 to 312 s each on 8 vCPUs (AMD EPYC).", "ωB97X-D3(BJ) relaxations and vibrations, and single points in four functionals, in PySCF (4 atoms): 66 s on 4 vCPUs (AMD EPYC).", "search for a reaction's path, with the learned potential OrbMol-v2, 2 runs (9 atoms): 133 to 148 s each on 16 vCPUs (AMD EPYC, Intel Xeon).", "ωB97X-D3(BJ) saddle search and vibrations, and single points in four functionals, in PySCF (9 atoms): 3,569 s on 16 vCPUs (AMD EPYC).", "CCSD(T) in a triple-zeta basis, and MP2 in that and a quadruple-zeta one, in PySCF (9 atoms): 4,221 s on 32 vCPUs (Intel Xeon).", "CCSD(T) in a triple-zeta basis, and MP2 in that and a quadruple-zeta one, in PySCF, 2 runs (5 atoms): 273 to 351 s each on 16 vCPUs (AMD EPYC).", "CCSD(T) in a triple-zeta basis, and MP2 in that and a quadruple-zeta one, in PySCF (4 atoms): 63 s on 4 vCPUs (AMD EPYC).", "CCSD(T) in a triple-zeta basis, and MP2 in that and a quadruple-zeta one, in PySCF (4 atoms): 47 s on 8 vCPUs (AMD EPYC)."]}